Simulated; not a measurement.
{"series": "The head-to-tail 90° wall on (101), in PbTiO₃, on its own relaxed lattice, with a defect at (0.5, 0.5, 0.5) of the non-polar parent's cell, in a supercell of 260 sites", "what_changes": "the defect", "about": "These values are gathered from the members' own records, and the series may have further members that aren't given here. A pair of members is compared in the methods that have both. The methods disagree on it if two put it in opposite orders, each by more than any stated margin, and it's otherwise too close to tell if one is within that margin. Signs are counted likewise. A percentage is null where the mean size is within the margin. Agreement between methods doesn't show that they're right.", "quantities": [{"quantity": "the defect's binding energy to the wall, in eV", "methods_and_checks": ["Plane-wave PAW DFT at 0 K in the DFT code. The structures are r²SCAN+rVV10's, and the other methods are single points on those. No measured binding energy was found. In cells of 1.5 to 2.25 times the area, those of 54 cases in wurtzites changed on average by 7% of their mean size (one more took another form), three in PbTiO₃ by 27% and nine in HfO₂ by 23%."], "members": [{"member": "Al in place of Ti, with a charge of −1", "note": "The potential steps by 0.14 V at the wall, and the periodic cell distorts that, which can move this charged defect's energies by about 0.07 eV.", "r²SCAN+rVV10": 0.102, "r²SCAN": 0.106, "PBEsol": 0.103, "LDA": 0.116, "HSE06": 0.128}, {"member": "Fe in place of Ti, with a charge of −1", "note": "The potential steps by 0.14 V at the wall, and the periodic cell distorts that, which can move this charged defect's energies by about 0.07 eV.", "r²SCAN+rVV10": 0.044, "r²SCAN": 0.047, "PBEsol": 0.039, "LDA": 0.044, "HSE06": 0.054}, {"member": "Ga in place of Ti, with a charge of −1", "note": "The potential steps by 0.14 V at the wall, and the periodic cell distorts that, which can move this charged defect's energies by about 0.07 eV.", "r²SCAN+rVV10": 0.08, "r²SCAN": 0.085, "PBEsol": 0.075, "LDA": 0.089, "HSE06": 0.105}, {"member": "Hf in place of Ti, neutral", "r²SCAN+rVV10": 0.128, "r²SCAN": 0.132, "PBEsol": 0.119, "LDA": 0.137, "HSE06": 0.163}, {"member": "In in place of Ti, with a charge of −1", "note": "The potential steps by 0.14 V at the wall, and the periodic cell distorts that, which can move this charged defect's energies by about 0.07 eV.", "r²SCAN+rVV10": 0.128, "r²SCAN": 0.131, "PBEsol": 0.103, "LDA": 0.105, "HSE06": 0.136}, {"member": "Mg in place of Ti, with a charge of −2", "note": "The potential steps by 0.14 V at the wall, and the periodic cell distorts that, which can move this charged defect's energies by about 0.14 eV.", "r²SCAN+rVV10": 0.155, "r²SCAN": 0.155, "PBEsol": 0.132, "LDA": 0.106, "HSE06": 0.137}, {"member": "Mn in place of Ti, neutral", "r²SCAN+rVV10": 0.072, "r²SCAN": 0.072, "PBEsol": 0.075, "LDA": 0.077, "HSE06": 0.067}, {"member": "Nb in place of Ti, with a charge of +1", "note": "The potential steps by 0.14 V at the wall, and the periodic cell distorts that, which can move this charged defect's energies by about 0.07 eV.", "r²SCAN+rVV10": 0.072, "r²SCAN": 0.072, "PBEsol": 0.063, "LDA": 0.06, "HSE06": 0.066}, {"member": "Sc in place of Ti, with a charge of −1", "note": "The potential steps by 0.14 V at the wall, and the periodic cell distorts that, which can move this charged defect's energies by about 0.07 eV.", "r²SCAN+rVV10": 0.135, "r²SCAN": 0.136, "PBEsol": 0.118, "LDA": 0.117, "HSE06": 0.147}, {"member": "Sn in place of Ti, neutral", "r²SCAN+rVV10": 0.151, "r²SCAN": 0.156, "PBEsol": 0.13, "LDA": 0.138, "HSE06": 0.171}, {"member": "Ta in place of Ti, with a charge of +1", "note": "The potential steps by 0.14 V at the wall, and the periodic cell distorts that, which can move this charged defect's energies by about 0.07 eV.", "r²SCAN+rVV10": 0.089, "r²SCAN": 0.089, "PBEsol": 0.078, "LDA": 0.075, "HSE06": 0.09}, {"member": "W in place of Ti, with a charge of +2", "note": "The potential steps by 0.14 V at the wall, and the periodic cell distorts that, which can move this charged defect's energies by about 0.14 eV.", "r²SCAN+rVV10": 0.103, "r²SCAN": 0.108, "PBEsol": 0.086, "LDA": 0.087, "HSE06": 0.109}, {"member": "Y in place of Ti, with a charge of −1", "note": "The potential steps by 0.14 V at the wall, and the periodic cell distorts that, which can move this charged defect's energies by about 0.07 eV.", "r²SCAN+rVV10": 0.128, "r²SCAN": 0.133, "PBEsol": 0.116, "LDA": 0.156, "HSE06": 0.176}, {"member": "Zr in place of Ti, neutral", "r²SCAN+rVV10": 0.119, "r²SCAN": 0.124, "PBEsol": 0.114, "LDA": 0.138, "HSE06": 0.156}], "agreement": {"margin": 0.02, "all methods": {"on_each_member's_sign": {"agree": 14, "disagree": 0}, "on_each_pair's_order": {"agree": 47, "disagree": 3, "too_close_to_tell": 41}}, "r²SCAN against r²SCAN+rVV10": {"on_each_member's_sign": {"agree": 14, "disagree": 0}, "on_each_pair's_order": {"agree": 67, "disagree": 0, "too_close_to_tell": 24}, "mean_difference": 0.00286, "mean_absolute_difference_as_percent_of_the_mean_size": 2.7, "mean_absolute_difference_in_changes_between_members_as_percent_of_their_mean_size": 6.4}, "PBEsol against r²SCAN+rVV10": {"on_each_member's_sign": {"agree": 14, "disagree": 0}, "on_each_pair's_order": {"agree": 54, "disagree": 0, "too_close_to_tell": 37}, "mean_difference": -0.0111, "mean_absolute_difference_as_percent_of_the_mean_size": 10.8, "mean_absolute_difference_in_changes_between_members_as_percent_of_their_mean_size": 26.5}, "LDA against r²SCAN+rVV10": {"on_each_member's_sign": {"agree": 14, "disagree": 0}, "on_each_pair's_order": {"agree": 50, "disagree": 3, "too_close_to_tell": 38}, "mean_difference": -0.00436, "mean_absolute_difference_as_percent_of_the_mean_size": 15.2, "mean_absolute_difference_in_changes_between_members_as_percent_of_their_mean_size": 60.1}, "HSE06 against r²SCAN+rVV10": {"on_each_member's_sign": {"agree": 14, "disagree": 0}, "on_each_pair's_order": {"agree": 54, "disagree": 2, "too_close_to_tell": 35}, "mean_difference": 0.0142, "mean_absolute_difference_as_percent_of_the_mean_size": 17.1, "mean_absolute_difference_in_changes_between_members_as_percent_of_their_mean_size": 57.0}}}, {"quantity": "the highest climb to pass the defect, in the harder direction, less the clean wall's barrier, in eV", "methods_and_checks": ["Plane-wave PAW DFT at 0 K in the DFT code. The structures are r²SCAN+rVV10's, and the other methods are single points on those. These barriers are for a periodic cell, and none has been checked against a measurement. In AlN eight defects' effects on one changed by 100% of their mean size, on average, in a cell of twice the area."], "members": [{"member": "Al in place of Ti, with a charge of −1", "note": "The potential steps by 0.14 V at the wall, and the periodic cell distorts that, which can move this charged defect's energies by about 0.07 eV.", "r²SCAN+rVV10": 0.103, "r²SCAN": 0.107, "PBEsol": 0.105}, {"member": "Fe in place of Ti, with a charge of −1", "note": "The potential steps by 0.14 V at the wall, and the periodic cell distorts that, which can move this charged defect's energies by about 0.07 eV.", "r²SCAN+rVV10": 0.051, "r²SCAN": 0.053, "PBEsol": 0.053}, {"member": "Ga in place of Ti, with a charge of −1", "note": "The potential steps by 0.14 V at the wall, and the periodic cell distorts that, which can move this charged defect's energies by about 0.07 eV.", "r²SCAN+rVV10": 0.081, "r²SCAN": 0.085, "PBEsol": 0.076}, {"member": "Hf in place of Ti, neutral", "r²SCAN+rVV10": 0.128, "r²SCAN": 0.132, "PBEsol": 0.12}, {"member": "In in place of Ti, with a charge of −1", "note": "The potential steps by 0.14 V at the wall, and the periodic cell distorts that, which can move this charged defect's energies by about 0.07 eV.", "r²SCAN+rVV10": 0.128, "r²SCAN": 0.131, "PBEsol": 0.103}, {"member": "Mg in place of Ti, with a charge of −2", "note": "The potential steps by 0.14 V at the wall, and the periodic cell distorts that, which can move this charged defect's energies by about 0.14 eV.", "r²SCAN+rVV10": 0.156, "r²SCAN": 0.156, "PBEsol": 0.134}, {"member": "Mn in place of Ti, neutral", "r²SCAN+rVV10": 0.101, "r²SCAN": 0.104, "PBEsol": 0.115}, {"member": "Nb in place of Ti, with a charge of +1", "note": "The potential steps by 0.14 V at the wall, and the periodic cell distorts that, which can move this charged defect's energies by about 0.07 eV.", "r²SCAN+rVV10": 0.122, "r²SCAN": 0.125, "PBEsol": 0.109}, {"member": "Sc in place of Ti, with a charge of −1", "note": "The potential steps by 0.14 V at the wall, and the periodic cell distorts that, which can move this charged defect's energies by about 0.07 eV.", "r²SCAN+rVV10": 0.135, "r²SCAN": 0.136, "PBEsol": 0.118}, {"member": "Sn in place of Ti, neutral", "r²SCAN+rVV10": 0.152, "r²SCAN": 0.156, "PBEsol": 0.13}, {"member": "Ta in place of Ti, with a charge of +1", "note": "The potential steps by 0.14 V at the wall, and the periodic cell distorts that, which can move this charged defect's energies by about 0.07 eV.", "r²SCAN+rVV10": 0.121, "r²SCAN": 0.127, "PBEsol": 0.111}, {"member": "W in place of Ti, with a charge of +2", "note": "The potential steps by 0.14 V at the wall, and the periodic cell distorts that, which can move this charged defect's energies by about 0.14 eV.", "r²SCAN+rVV10": 0.222, "r²SCAN": 0.231, "PBEsol": 0.191}, {"member": "Y in place of Ti, with a charge of −1", "note": "The potential steps by 0.14 V at the wall, and the periodic cell distorts that, which can move this charged defect's energies by about 0.07 eV.", "r²SCAN+rVV10": 0.128, "r²SCAN": 0.134, "PBEsol": 0.117}, {"member": "Zr in place of Ti, neutral", "r²SCAN+rVV10": 0.12, "r²SCAN": 0.125, "PBEsol": 0.116}], "agreement": {"margin": 0.02, "all methods": {"on_each_member's_sign": {"agree": 14, "disagree": 0}, "on_each_pair's_order": {"agree": 42, "disagree": 0, "too_close_to_tell": 49}}, "r²SCAN against r²SCAN+rVV10": {"on_each_member's_sign": {"agree": 14, "disagree": 0}, "on_each_pair's_order": {"agree": 60, "disagree": 0, "too_close_to_tell": 31}, "mean_difference": 0.00386, "mean_absolute_difference_as_percent_of_the_mean_size": 3.1, "mean_absolute_difference_in_changes_between_members_as_percent_of_their_mean_size": 6.1}, "PBEsol against r²SCAN+rVV10": {"on_each_member's_sign": {"agree": 14, "disagree": 0}, "on_each_pair's_order": {"agree": 42, "disagree": 0, "too_close_to_tell": 49}, "mean_difference": -0.0107, "mean_absolute_difference_as_percent_of_the_mean_size": 10.6, "mean_absolute_difference_in_changes_between_members_as_percent_of_their_mean_size": 34.2}}}]}